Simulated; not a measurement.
{"formula": "Ir4Au2B3", "space_group": "Amm2", "property": "Bader charges", "method": {"name": "r²SCAN, with Bader's analysis of the density", "program": "our DFT code", "known_error": "In our tests on over 100 crystals, our DFT code's and VASP's mean charges of an element differed by 0.01 e in the median, and by about 0.3 e at most, in perchlorates, where our DFT code's match a calculation with all the electrons."}, "notes": ["A Bader charge is not an oxidation state: in a salt it's usually smaller, and in an alloy it also counts how the atoms share the space.", "Our own script averages the atoms' charges, and gives any maximum of the density on a bond between two like atoms of a non-metal or metalloid to those atoms.", "Electrons between the atoms, as in an electride, count as an atom's unless the density has a maximum there.", "The values leave out spin–orbit coupling."], "values": {"mean_charges_e": {"Ir": -0.21, "Au": -0.02, "B": 0.29}, "mean_basin_volumes_Å3": {"Ir": 15.3, "Au": 17.1, "B": 6.0}}, "structure": {"cell": {"a": 2.811, "b": 2.838, "c": 28.406}, "sites": [["Ir", "2a", 0, 0, 0], ["Ir", "2a", 0, 0, 0.4112], ["Ir", "2b", 0.5, 0, 0.0903], ["Ir", "2b", 0.5, 0, 0.6811], ["Au", "2a", 0, 0, 0.2586], ["Au", "2b", 0.5, 0, 0.8343], ["B", "2a", 0, 0, 0.1517], ["B", "2a", 0, 0, 0.555], ["B", "2b", 0.5, 0, 0.9428]], "relaxed_in": "r²SCAN", "starting_structure": "a guess, made by putting other elements into another crystal's structure, and relaxing or resizing it with learned potentials"}, "ground_state": {"method": "r²SCAN", "program": "our DFT code", "energy_above_hull_meV_per_atom": 46, "magnetic_order": "none"}, "run_times": {"this_property": ["Our DFT code, r²SCAN single point with Bader charges (9 atoms, 784 k-points): 69 s on 4 vCPUs (AMD EPYC)."]}}